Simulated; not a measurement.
{"material": "Pnma YCuS₂(100) on Fm-3m CrN(100)", "family": "junctions of semiconductors and insulators", "design": {"substrate": "CrN", "film": "YCuS2", "fit": 1}, "method": "One abrupt interface between two stoichiometric slabs in vacuum, at 0 K, with the film strained to the substrate. Indices are on the axes of each space group's standard setting. Each crystal was relaxed beforehand in r²SCAN+rVV10 in VASP. The learned potential PET-MAD ranked its faces and endings, and with D3 chose the arrangement, and but for magnetic metals and some other magnets set the film's thinning and inner displacements and each slab's far face, which DFT holds as they are. r²SCAN+rVV10 in our DFT code (PAW, 480 eV, dipole correction) relaxed up to 6 Å on each side of the interface, and the same atoms of each slab alone, for up to three pairs of endings. The values are those of the pair with the highest work of separation less the cost of its two cuts, which is the potential's less what the bare slabs gain in DFT. Band edges are those of the unstrained bulk crystals in HSE06, plus any spin–orbit shift from r²SCAN in VASP, lined up by the atoms' potentials in each slab's middle, and followed to the interface along any field there.", "check_against_measurements": {"summary": "The valence offsets were compared with published measurements on 103 pairs, whatever face was measured, and the conduction offsets on 40, many of them derived from measured gaps. They were 0.91 and 0.93 eV off (root mean square). Half of the valence offsets were within 0.38 eV, but 19 missed by over 1 eV, and the worst by 3.9 eV. Sorted afterwards, those with a face that is said to be made neutral by a partly filled plane, or with a warning of a field, did no better than predicting no change, and those with a gap of over 6 eV were about 1.2 eV off. The work and the dipole are unchecked. About a fifth of the library was added after this comparison: most of its magnets, ordered alloys and semimetals, every crystal of over 24 atoms, and those with Pr, Nd or a noble gas.", "properties": {"valence offset": {"bar": "missed, with a mean error in a change of 0.92 eV, against a bar of 0.35 and 1.76 for predicting no change", "least_change_taken_as_resolved": "0.95 eV"}, "conduction offset": {"bar": "missed, with a mean error in a change of 0.70 eV, against a bar of 0.35 and 1.42 for predicting no change", "least_change_taken_as_resolved": "0.95 eV"}}}, "known_limit": "Our DFT code often warns that a k-mesh, which is shifted off Γ, lacks the crystal's symmetry. For 107 bulk crystals with that warning, the HSE06 gaps were within 0.1 eV of VASP's. Its effect on the slabs is untested.", "warnings": ["Real CrN has another antiferromagnetic order than this one.", "HSE06 can miss a magnet's gap by over 1 eV. It makes those of iron(III)'s and chromium(III)'s oxides too wide, and those of manganese(II)'s compounds too narrow.", "Nothing tests how far the two crystals would react in time, or whether this interface could be grown. Other faces, endings or oxygen contents can give very different values."], "substrate": {"formula": "CrN", "space_group": "Fm-3m", "lattice_lengths_A": [4.15, 4.15, 4.15], "face": "(100)", "cells_in_the_ending": 1, "outer_planes_before_relaxing": "Cr₂N₂, Cr₂N₂ at 2.1 Å", "on_the_relaxed_bare_face": "each element's outermost atom lies at a depth of 0.0 Å for N and 0.1 Å for Cr", "space_group_note": "The group is that without the spins. The cell was relaxed in a magnetic order of lower symmetry.", "hse06_gap_eV": 1.62, "r2scan_rvv10_gap_without_spin_orbit_coupling_eV": 0.29, "spin_orbit_coupling_included": false, "bare_ionisation_energy_eV": 4.92, "bare_electron_affinity_eV": 3.3}, "film": {"formula": "YCuS2", "space_group": "Pnma", "lattice_lengths_A": [13.398, 3.93, 6.229], "face": "(100)", "cells_in_the_ending": 1, "outer_planes_before_relaxing": "S, Y at 0.9 Å, CuS at 2.2 Å", "on_the_relaxed_bare_face": "each element's outermost atom lies at a depth of 0.0 Å for S, 1.1 Å for Y and 2.1 Å for Cu", "note": "The lattice lengths are the unstrained crystal's, and the bare levels the strained film's.", "hse06_gap_eV": 2.65, "r2scan_rvv10_gap_without_spin_orbit_coupling_eV": 1.89, "spin_orbit_coupling_included": true, "bare_ionisation_energy_eV": 6.23, "bare_electron_affinity_eV": 3.58}, "fit": "3 cells of YCuS₂(100) on 4 of CrN(100), with [001] along [011], in 68.8 Å² and 248 atoms; the film is strained by −2.2% and −4.2% in the plane and +3.6% along its normal", "values": {"valence_offset_eV": -0.3, "conduction_offset_eV": 0.73, "work_of_separation_J_per_m2": 0.79, "shortest_distance_across_A": 2.36, "interface_dipole_eV": 1.01, "alignment": "straddling (type I), with the lower conduction edge in CrN and the higher valence edge in CrN"}, "standard_errors": {}, "definitions": {"valence_offset_eV": "The film's valence edge less the substrate's.", "conduction_offset_eV": "The film's conduction edge less the substrate's.", "work_of_separation_J_per_m2": "The energy to part the interface into two relaxed slabs, with the film still strained.", "shortest_distance_across_A": "The shortest distance between an atom of the substrate and one of the film.", "interface_dipole_eV": "How far joining raises the film's levels against the substrate's, from where a common vacuum level puts them."}, "search": ["the learned potential PET-MAD, with D3's dispersion, relaxed 32 placings, and has a work of separation of 0.49 J/m² for this one", "CrN ends, before relaxing and in one cell of its face, in Cr₂N₂, Cr₂N₂ at 2.1 Å", "YCuS₂ ends, before relaxing and in one cell of its face, in S, Y at 0.9 Å, CuS at 2.2 Å", "the potential has no spin, and was given Al in place of Cr", "in the search, magnetic CrN kept its bulk's structure throughout"], "other_endings": [], "bonding": "shortest distance across 2.36 Å (S–Cr, the film's atom first); contacts within 1.17 times their covalent radii and 0.7 Å of both atoms' shortest: S–Cr 5.8 per nm² at 2.36–2.74 Å, Y–N 2.9 per nm² at 2.42–2.60 Å, Y–Cr 1.5 per nm² at 3.74 Å", "magnetism": ["bulk CrN is antiferromagnetic, with 2.8 µB on Cr, which came lowest from 3 collinear starts in VASP's r²SCAN before it was relaxed, by 23 meV for each magnetic atom; longer and non-collinear orders weren't tried, and the real crystal's may differ", "in our DFT code's spheres, which differ from VASP's, its magnetic atoms nearest the interface have 2.2 to 2.4 µB on Cr, against 2.3 µB on Cr at the bare face; inside the slab they have 2.3 to 2.4 µB on Cr", "CrN's cells are counted as magnetic ones, and its slab's moments needn't cancel", "with spins started as in the bulk, the joined cell has 0.0 µB, and its parts 0.0"], "moments_of_the_structures_atoms_bohr_magnetons": [2.42, -0.0, -2.42, 0.0, 2.35, 0.04, -2.35, -0.04, 2.37, -0.0, -2.37, 0.0, 2.36, -0.0, -2.36, 0.0, 2.36, 0.0, -2.36, -0.0, 2.36, -0.0, -2.36, 0.0, 2.37, 0.0, -2.37, -0.0, 2.33, 0.01, -2.3, -0.0, 2.33, 0.01, -2.33, -0.0, 2.21, -0.03, -2.25, 0.04, 2.33, -0.02, -2.33, -0.0, 2.42, -0.0, -2.42, 0.0, 2.35, 0.04, -2.35, -0.04, 2.37, -0.0, -2.37, 0.0, 2.36, -0.0, -2.36, 0.0, 2.36, 0.0, -2.37, -0.0, 2.36, -0.0, -2.36, 0.0, 2.37, 0.0, -2.37, -0.0, 2.34, -0.0, -2.35, -0.0, 2.36, 0.0, -2.36, -0.0, 2.27, -0.03, -2.26, 0.03, 2.31, 0.02, -2.38, 0.01, 2.42, -0.0, -2.42, 0.0, 2.35, 0.04, -2.35, -0.04, 2.37, -0.0, -2.37, 0.0, 2.36, -0.0, -2.36, 0.0, 2.36, 0.0, -2.36, -0.0, 2.36, 0.0, -2.37, -0.0, 2.37, -0.0, -2.37, -0.0, 2.36, 0.0, -2.33, 0.0, 2.34, 0.0, -2.35, 0.0, 2.27, -0.02, -2.33, 0.03, 2.3, -0.02, -2.25, -0.01, 2.42, -0.0, -2.42, 0.0, 2.35, 0.04, -2.35, -0.04, 2.37, -0.0, -2.37, 0.0, 2.36, -0.0, -2.36, 0.0, 2.36, 0.0, -2.36, -0.0, 2.37, 0.0, -2.37, -0.0, 2.37, -0.0, -2.37, 0.0, 2.37, -0.0, -2.37, -0.0, 2.36, -0.01, -2.36, 0.01, 2.34, -0.02, -2.33, 0.01, 2.26, 0.02, -2.34, -0.01, -0.0, -0.0, 0.0, 0.0, 0.0, -0.0, -0.0, -0.0, 0.0, -0.0, -0.0, -0.0, 0.0, 0.0, -0.0, 0.0, -0.0, -0.0, -0.0, -0.0, -0.0, 0.0, -0.0, 0.01, -0.0, -0.0, 0.0, -0.0, -0.0, 0.0, -0.0, -0.0, 0.0, 0.0, -0.0, 0.0, -0.0, -0.0, -0.0, -0.0, -0.0, -0.0, -0.0, -0.0, 0.0, -0.0, 0.0, -0.01, -0.0, 0.0, -0.0, -0.0, -0.0, 0.0, -0.0, -0.0, -0.0, -0.0, -0.0, -0.0, -0.0, -0.0, -0.0, -0.0, 0.0, 0.0, 0.0, 0.0, 0.0, -0.0, 0.01, -0.01], "structure": {"cell_A": [[5.971, 0.0, 0.0], [0.0, 11.531, 0.0], [0.0, 0.0, 56.0]], "symbols": "Cr N Cr N Cr N Cr N Cr N Cr N Cr N Cr N Cr N Cr N Cr N Cr N Cr N Cr N Cr N Cr N Cr N Cr N Cr N Cr N Cr N Cr N Cr N Cr N Cr N Cr N Cr N Cr N Cr N Cr N Cr N Cr N Cr N Cr N Cr N Cr N Cr N Cr N Cr N Cr N Cr N Cr N Cr N Cr N Cr N Cr N Cr N Cr N Cr N Cr N Cr N Cr N Cr N Cr N Cr N Cr N Cr N Cr N Cr N Cr N Cr N Cr N Cr N Cr N Cr N Cr N Cr N Cr N Cr N Cr N Cr N Cr N Cr N Cr N Cr N Cr N Cr N Cr N Cr N Cr N Cr N Cr N Cr N Cr N Cr N Cr N Cr N Cr N S Y Cu S S Cu Y S S Y Cu S S Cu Y S S Y Cu S S Cu Y S S Y Cu S S Cu Y S S Y Cu S S Cu Y S S Y Cu S S Cu Y S S Y Cu S S Cu Y S S Y Cu S S Cu Y S S Y Cu S S Cu Y S", "substrate_atoms": 176, "positions_from_the_learned_potential_A": [[2.99, 1.84, 6.56], [1.49, 3.28, 6.56], [2.99, 4.72, 6.56], [1.49, 0.4, 6.56], [1.49, 3.38, 8.63], [2.99, 4.83, 8.63], [1.49, 0.5, 8.63], [2.99, 1.94, 8.63], [2.99, 4.93, 10.7], [1.49, 0.61, 10.7], [2.99, 2.05, 10.7], [1.49, 3.49, 10.7], [1.49, 0.71, 12.78], [2.99, 2.15, 12.78], [1.49, 3.59, 12.78], [2.99, 5.03, 12.78], [2.99, 2.26, 14.85], [1.49, 3.7, 14.85], [2.99, 5.14, 14.85], [1.49, 0.82, 14.85], [1.49, 3.8, 16.92], [2.99, 5.24, 16.92], [1.49, 0.92, 16.92], [2.99, 2.36, 16.92], [2.99, 5.35, 18.99], [1.49, 1.02, 18.99], [2.99, 2.47, 18.99], [1.49, 3.91, 18.99], [1.49, 1.13, 21.07], [2.99, 2.57, 21.07], [1.49, 4.01, 21.07], [2.99, 5.45, 21.07], [2.99, 2.67, 23.14], [1.49, 4.12, 23.14], [2.99, 5.56, 23.14], [1.49, 1.23, 23.14], [1.49, 4.22, 25.21], [2.99, 5.66, 25.21], [1.49, 1.34, 25.21], [2.99, 2.78, 25.21], [0.0, 0.0, 27.28], [1.49, 1.44, 27.28], [0.0, 2.88, 27.28], [1.49, 4.32, 27.28], [2.99, 7.6, 6.56], [1.49, 9.05, 6.56], [2.99, 10.49, 6.56], [1.49, 6.16, 6.56], [1.49, 9.15, 8.63], [2.99, 10.59, 8.63], [1.49, 6.27, 8.63], [2.99, 7.71, 8.63], [2.99, 10.7, 10.7], [1.49, 6.37, 10.7], [2.99, 7.81, 10.7], [1.49, 9.25, 10.7], [1.49, 6.48, 12.78], [2.99, 7.92, 12.78], [1.49, 9.36, 12.78], [2.99, 10.8, 12.78], [2.99, 8.02, 14.85], [1.49, 9.46, 14.85], [2.99, 10.9, 14.85], [1.49, 6.58, 14.85], [1.49, 9.57, 16.92], [2.99, 11.01, 16.92], [1.49, 6.68, 16.92], [2.99, 8.13, 16.92], [2.99, 11.11, 18.99], [1.49, 6.79, 18.99], [2.99, 8.23, 18.99], [1.49, 9.67, 18.99], [1.49, 6.89, 21.07], [2.99, 8.34, 21.07], [1.49, 9.78, 21.07], [2.99, 11.22, 21.07], [2.99, 8.44, 23.14], [1.49, 9.88, 23.14], [2.99, 11.32, 23.14], [1.49, 7.0, 23.14], [1.49, 9.99, 25.21], [2.99, 11.43, 25.21], [1.49, 7.1, 25.21], [2.99, 8.54, 25.21], [0.0, 5.77, 27.28], [1.49, 7.21, 27.28], [0.0, 8.65, 27.28], [1.49, 10.09, 27.28], [5.97, 1.84, 6.56], [4.48, 3.28, 6.56], [5.97, 4.72, 6.56], [4.48, 0.4, 6.56], [4.48, 3.38, 8.63], [5.97, 4.83, 8.63], [4.48, 0.5, 8.63], [5.97, 1.94, 8.63], [5.97, 4.93, 10.7], [4.48, 0.61, 10.7], [5.97, 2.05, 10.7], [4.48, 3.49, 10.7], [4.48, 0.71, 12.78], [5.97, 2.15, 12.78], [4.48, 3.59, 12.78], [5.97, 5.03, 12.78], [5.97, 2.26, 14.85], [4.48, 3.7, 14.85], [5.97, 5.14, 14.85], [4.48, 0.82, 14.85], [4.48, 3.8, 16.92], [5.97, 5.24, 16.92], [4.48, 0.92, 16.92], [5.97, 2.36, 16.92], [5.97, 5.35, 18.99], [4.48, 1.02, 18.99], [5.97, 2.47, 18.99], [4.48, 3.91, 18.99], [4.48, 1.13, 21.07], [5.97, 2.57, 21.07], [4.48, 4.01, 21.07], [5.97, 5.45, 21.07], [5.97, 2.67, 23.14], [4.48, 4.12, 23.14], [5.97, 5.56, 23.14], [4.48, 1.23, 23.14], [4.48, 4.22, 25.21], [5.97, 5.66, 25.21], [4.48, 1.34, 25.21], [5.97, 2.78, 25.21], [2.99, 11.53, 27.28], [4.48, 1.44, 27.28], [2.99, 2.88, 27.28], [4.48, 4.32, 27.28], [5.97, 7.6, 6.56], [4.48, 9.05, 6.56], [5.97, 10.49, 6.56], [4.48, 6.16, 6.56], [4.48, 9.15, 8.63], [5.97, 10.59, 8.63], [4.48, 6.27, 8.63], [5.97, 7.71, 8.63], [5.97, 10.7, 10.7], [4.48, 6.37, 10.7], [5.97, 7.81, 10.7], [4.48, 9.25, 10.7], [4.48, 6.48, 12.78], [5.97, 7.92, 12.78], [4.48, 9.36, 12.78], [5.97, 10.8, 12.78], [5.97, 8.02, 14.85], [4.48, 9.46, 14.85], [5.97, 10.9, 14.85], [4.48, 6.58, 14.85], [4.48, 9.57, 16.92], [5.97, 11.01, 16.92], [4.48, 6.68, 16.92], [5.97, 8.13, 16.92], [5.97, 11.11, 18.99], [4.48, 6.79, 18.99], [5.97, 8.23, 18.99], [4.48, 9.67, 18.99], [4.48, 6.89, 21.07], [5.97, 8.34, 21.07], [4.48, 9.78, 21.07], [5.97, 11.22, 21.07], [5.97, 8.44, 23.14], [4.48, 9.88, 23.14], [5.97, 11.32, 23.14], [4.48, 7.0, 23.14], [4.48, 9.99, 25.21], [5.97, 11.43, 25.21], [4.48, 7.1, 25.21], [5.97, 8.54, 25.21], [2.99, 5.77, 27.28], [4.48, 7.21, 27.28], [2.99, 8.65, 27.28], [4.48, 10.09, 27.28], [2.97, 10.43, 49.44], [4.33, 8.51, 48.35], [2.21, 10.44, 47.3], [5.89, 10.43, 47.1], [2.95, 8.51, 46.07], [0.67, 8.51, 45.94], [4.4, 10.43, 44.74], [5.93, 8.51, 43.78], [2.95, 10.43, 42.48], [1.41, 8.51, 41.52], [3.7, 10.43, 40.34], [0.01, 10.42, 40.15], [2.93, 8.51, 39.17], [5.22, 8.51, 38.99], [1.54, 10.42, 37.8], [0.0, 8.5, 36.84], [2.99, 10.42, 35.53], [4.53, 8.5, 34.61], [2.29, 10.42, 33.36], [5.97, 10.41, 33.27], [3.05, 8.5, 32.23], [0.78, 8.51, 32.09], [4.58, 10.41, 30.96], [0.05, 8.5, 29.95], [2.97, 2.74, 49.44], [4.33, 0.82, 48.35], [2.21, 2.75, 47.3], [5.89, 2.74, 47.1], [2.95, 0.82, 46.07], [0.67, 0.82, 45.94], [4.4, 2.74, 44.74], [5.93, 0.82, 43.78], [2.95, 2.74, 42.48], [1.41, 0.83, 41.52], [3.7, 2.74, 40.34], [0.01, 2.74, 40.15], [2.93, 0.82, 39.17], [5.22, 0.82, 38.99], [1.54, 2.73, 37.8], [0.0, 0.81, 36.84], [2.99, 2.73, 35.53], [4.53, 0.81, 34.61], [2.31, 2.74, 33.36], [0.01, 2.73, 33.27], [3.06, 0.81, 32.22], [0.78, 0.78, 32.11], [4.62, 2.72, 30.98], [0.06, 0.78, 29.97], [2.97, 6.59, 49.44], [4.33, 4.67, 48.35], [2.21, 6.59, 47.3], [5.89, 6.59, 47.1], [2.95, 4.67, 46.07], [0.67, 4.67, 45.94], [4.4, 6.59, 44.74], [5.93, 4.67, 43.78], [2.95, 6.59, 42.48], [1.41, 4.67, 41.52], [3.7, 6.59, 40.34], [0.01, 6.58, 40.15], [2.93, 4.67, 39.17], [5.22, 4.66, 38.99], [1.54, 6.57, 37.8], [0.0, 4.65, 36.84], [2.99, 6.58, 35.53], [4.53, 4.65, 34.61], [2.3, 6.57, 33.36], [0.0, 6.59, 33.28], [3.06, 4.65, 32.21], [0.77, 4.67, 32.11], [4.59, 6.59, 30.98], [0.05, 4.68, 29.97]], "relaxed_positions_A": [[2.99, 1.84, 6.56], [1.49, 3.28, 6.56], [2.99, 4.72, 6.56], [1.49, 0.4, 6.56], [1.49, 3.38, 8.63], [2.99, 4.83, 8.63], [1.49, 0.5, 8.63], [2.99, 1.94, 8.63], [2.99, 4.93, 10.7], [1.49, 0.61, 10.7], [2.99, 2.05, 10.7], [1.49, 3.49, 10.7], [1.49, 0.71, 12.78], [2.99, 2.15, 12.78], [1.49, 3.59, 12.78], [2.99, 5.03, 12.78], [2.99, 2.26, 14.85], [1.49, 3.7, 14.85], [2.99, 5.14, 14.85], [1.49, 0.82, 14.85], [1.49, 3.8, 16.92], [2.99, 5.24, 16.92], [1.49, 0.92, 16.92], [2.99, 2.36, 16.92], [2.99, 5.35, 18.99], [1.49, 1.02, 18.99], [2.99, 2.47, 18.99], [1.49, 3.91, 18.99], [1.49, 1.13, 21.07], [2.99, 2.57, 21.07], [1.49, 4.01, 21.07], [2.99, 5.45, 21.07], [2.99, 2.67, 23.1], [1.49, 4.12, 23.07], [2.99, 5.57, 23.11], [1.49, 1.23, 23.09], [1.49, 4.24, 25.11], [3.0, 5.66, 25.19], [1.48, 1.35, 25.17], [2.99, 2.76, 25.17], [0.05, 0.11, 27.32], [1.52, 1.48, 27.14], [0.03, 2.97, 27.21], [1.54, 4.32, 27.05], [2.99, 7.6, 6.56], [1.49, 9.05, 6.56], [2.99, 10.49, 6.56], [1.49, 6.16, 6.56], [1.49, 9.15, 8.63], [2.99, 10.59, 8.63], [1.49, 6.27, 8.63], [2.99, 7.71, 8.63], [2.99, 10.7, 10.7], [1.49, 6.37, 10.7], [2.99, 7.81, 10.7], [1.49, 9.25, 10.7], [1.49, 6.48, 12.78], [2.99, 7.92, 12.78], [1.49, 9.36, 12.78], [2.99, 10.8, 12.78], [2.99, 8.02, 14.85], [1.49, 9.46, 14.85], [2.99, 10.9, 14.85], [1.49, 6.58, 14.85], [1.49, 9.57, 16.92], [2.99, 11.01, 16.92], [1.49, 6.68, 16.92], [2.99, 8.13, 16.92], [2.99, 11.11, 18.99], [1.49, 6.79, 18.99], [2.99, 8.23, 18.99], [1.49, 9.67, 18.99], [1.49, 6.89, 21.07], [2.99, 8.34, 21.07], [1.49, 9.78, 21.07], [2.99, 11.22, 21.07], [2.98, 8.45, 23.14], [1.5, 9.88, 23.12], [2.99, 11.32, 23.13], [1.49, 7.0, 23.11], [1.48, 9.99, 25.23], [3.0, 11.41, 25.24], [1.48, 7.12, 25.2], [3.01, 8.53, 25.27], [0.04, 5.67, 27.26], [1.5, 7.17, 27.18], [0.05, 8.64, 27.37], [1.51, 10.09, 27.22], [5.97, 1.84, 6.56], [4.48, 3.28, 6.56], [5.97, 4.72, 6.56], [4.48, 0.4, 6.56], [4.48, 3.38, 8.63], [5.97, 4.83, 8.63], [4.48, 0.5, 8.63], [5.97, 1.94, 8.63], [5.97, 4.93, 10.7], [4.48, 0.61, 10.7], [5.97, 2.05, 10.7], [4.48, 3.49, 10.7], [4.48, 0.71, 12.78], [5.97, 2.15, 12.78], [4.48, 3.59, 12.78], [5.97, 5.03, 12.78], [5.97, 2.26, 14.85], [4.48, 3.7, 14.85], [5.97, 5.14, 14.85], [4.48, 0.82, 14.85], [4.48, 3.8, 16.92], [5.97, 5.24, 16.92], [4.48, 0.92, 16.92], [5.97, 2.36, 16.92], [5.97, 5.35, 18.99], [4.48, 1.02, 18.99], [5.97, 2.47, 18.99], [4.48, 3.91, 18.99], [4.48, 1.13, 21.07], [5.97, 2.57, 21.07], [4.48, 4.01, 21.07], [5.97, 5.45, 21.07], [5.97, 2.67, 23.12], [4.48, 4.12, 23.1], [5.97, 5.56, 23.13], [4.48, 1.23, 23.13], [4.48, 4.24, 25.16], [5.96, 5.67, 25.2], [4.48, 1.35, 25.21], [5.97, 2.77, 25.19], [2.96, 11.6, 27.2], [4.47, 1.5, 27.31], [2.99, 2.9, 27.12], [4.46, 4.32, 27.17], [5.97, 7.6, 6.56], [4.48, 9.05, 6.56], [5.97, 10.49, 6.56], [4.48, 6.16, 6.56], [4.48, 9.15, 8.63], [5.97, 10.59, 8.63], [4.48, 6.27, 8.63], [5.97, 7.71, 8.63], [5.97, 10.7, 10.7], [4.48, 6.37, 10.7], [5.97, 7.81, 10.7], [4.48, 9.25, 10.7], [4.48, 6.48, 12.78], [5.97, 7.92, 12.78], [4.48, 9.36, 12.78], [5.97, 10.8, 12.78], [5.97, 8.02, 14.85], [4.48, 9.46, 14.85], [5.97, 10.9, 14.85], [4.48, 6.58, 14.85], [4.48, 9.57, 16.92], [5.97, 11.01, 16.92], [4.48, 6.68, 16.92], [5.97, 8.13, 16.92], [5.97, 11.11, 18.99], [4.48, 6.79, 18.99], [5.97, 8.23, 18.99], [4.48, 9.67, 18.99], [4.48, 6.89, 21.07], [5.97, 8.34, 21.07], [4.48, 9.78, 21.07], [5.97, 11.22, 21.07], [5.97, 8.44, 23.16], [4.48, 9.88, 23.18], [5.97, 11.31, 23.15], [4.48, 7.0, 23.17], [4.49, 9.99, 25.28], [5.96, 11.42, 25.23], [4.48, 7.11, 25.25], [5.95, 8.54, 25.25], [2.98, 5.74, 27.14], [4.46, 7.12, 27.53], [2.95, 8.62, 27.26], [4.45, 10.11, 27.53], [3.13, 10.3, 48.85], [4.49, 8.38, 47.77], [2.37, 10.3, 46.71], [6.06, 10.3, 46.51], [3.12, 8.38, 45.48], [0.83, 8.38, 45.36], [4.57, 10.3, 44.15], [6.1, 8.38, 43.2], [3.11, 10.3, 41.89], [1.57, 8.38, 40.93], [3.86, 10.3, 39.75], [0.18, 10.29, 39.56], [3.1, 8.38, 38.58], [5.38, 8.37, 38.4], [1.71, 10.28, 37.21], [0.17, 8.37, 36.26], [3.15, 10.29, 34.95], [4.7, 8.37, 33.99], [2.48, 10.29, 32.8], [6.12, 10.29, 32.74], [3.31, 8.37, 31.58], [1.04, 8.38, 31.9], [4.58, 10.26, 29.95], [0.47, 8.46, 29.69], [3.13, 2.61, 48.85], [4.49, 0.69, 47.77], [2.37, 2.62, 46.71], [6.06, 2.61, 46.51], [3.12, 0.69, 45.48], [0.83, 0.69, 45.36], [4.57, 2.61, 44.15], [6.1, 0.69, 43.2], [3.11, 2.61, 41.89], [1.57, 0.69, 40.93], [3.86, 2.61, 39.75], [0.18, 2.6, 39.56], [3.1, 0.69, 38.58], [5.38, 0.69, 38.4], [1.71, 2.6, 37.21], [0.17, 0.68, 36.26], [3.15, 2.6, 34.95], [4.7, 0.66, 34.02], [2.5, 2.63, 32.76], [0.19, 2.62, 32.71], [3.28, 0.65, 31.6], [1.0, 0.66, 31.84], [4.77, 2.54, 30.4], [0.39, 0.59, 29.64], [3.13, 6.45, 48.85], [4.49, 4.53, 47.77], [2.37, 6.46, 46.71], [6.06, 6.45, 46.51], [3.12, 4.53, 45.48], [0.83, 4.54, 45.36], [4.57, 6.46, 44.15], [6.1, 4.53, 43.2], [3.11, 6.46, 41.89], [1.57, 4.54, 40.93], [3.86, 6.46, 39.75], [0.18, 6.45, 39.56], [3.1, 4.53, 38.58], [5.38, 4.53, 38.4], [1.71, 6.44, 37.21], [0.17, 4.52, 36.26], [3.15, 6.44, 34.95], [4.69, 4.54, 34.0], [2.45, 6.41, 32.79], [0.13, 6.43, 32.62], [3.27, 4.55, 31.55], [0.97, 4.53, 31.64], [4.69, 6.55, 30.06], [0.29, 4.5, 29.47]], "largest_force_eV_per_A": 0.04}, "notes_on_the_results": {"warnings": ["In the slab of YCuS₂, the elements' potentials have shifted from the bulk's by amounts that differ by 0.29 eV, and their mean places its edges."]}, "run_times": ["structure search with the learned potential PET-MAD and D3 (248 atoms): 218 s on 16 vCPUs (AMD EPYC).", "r²SCAN+rVV10 potentials and edges of a bulk crystal in our DFT code, 2 runs (4 to 16 atoms): 5 s each on 16 vCPUs (AMD EPYC).", "HSE06 band edges of a bulk crystal in our DFT code, 2 runs (4 to 16 atoms): 10 to 26 s each on 16 vCPUs (AMD EPYC, Intel Xeon).", "r²SCAN+rVV10 relaxation of a slab in our DFT code, 3 runs (248 atoms): 3,072 to 3,850 s each on 60 vCPUs (Intel Xeon).", "r²SCAN+rVV10 single point of a slab in our DFT code (248 atoms): 524 s on 60 vCPUs (Intel Xeon).", "r²SCAN+rVV10 relaxation of a slab in our DFT code, 2 runs (72 to 176 atoms): 200 to 542 s each on 16 vCPUs (AMD EPYC, Intel Xeon).", "r²SCAN+rVV10 single point of a slab in our DFT code, 2 runs (72 to 176 atoms): 62 to 131 s each on 16 vCPUs (AMD EPYC, Intel Xeon)."]}